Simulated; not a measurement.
{"formula": "Ca6Au5P", "space_group": "Immm", "property": "plasma frequency and Fermi velocity", "method": {"name": "r²SCAN", "program": "The DFT code and BoltzTraP2 26.3.1", "known_error": "In our tests on 28 metals, its plasma frequencies missed the measured ones by 13% in the median and were mostly too high, most of all in the magnets Fe and FeSn, at 1.7 and 2.6 times the measured."}, "notes": ["BoltzTraP2 interpolated the bands from 2236 irreducible k-points. The sums over the Fermi surface are at 300 K, without spin–orbit coupling. The plasma frequency is Drude's, unscreened. All electrons are taken to have one mean free path λ, which isn't calculated. Correlations that make electrons heavier are left out."], "values": {"plasma_frequency_eV": 3.68, "rms_fermi_velocity_1e5_m_per_s": 5.43, "resistivity_times_mean_free_path_1e-16_ohm_m2": 21.5, "lowest_plasma_frequency_eV": 2.74, "highest_plasma_frequency_eV": 4.34, "resistivity_times_mean_free_path_along_best_axis_1e-16_ohm_m2": 16.8, "resistivity_times_mean_free_path_along_worst_axis_1e-16_ohm_m2": 34.2}, "structure": {"cell": {"a": 5.02, "b": 7.21, "c": 15.359}, "sites": [["Ca", "4g", 0, 0.2621, 0], ["Ca", "8l", 0, 0.2425, 0.3389], ["Au", "2b", 0, 0.5, 0.5], ["Au", "4i", 0, 0, 0.1652], ["Au", "4j", 0.5, 0, 0.3165], ["P", "2c", 0.5, 0.5, 0]], "relaxed_in": "r²SCAN", "starting_structure": "a guess, made by putting other elements into a known structure and scaling its cell"}, "ground_state": {"method": "r²SCAN", "program": "dft", "energy_above_hull_meV_per_atom": 49, "magnetic_order": "none"}, "notes_on_the_results": {"notes": ["The plasma frequency is 4.34 eV along b, 3.76 along a and 2.74 along c, with a root mean square of 3.68. On their own k-mesh, these sums have 0.41 states per eV and atom at the Fermi level.", "The resistivity times λ is 16.8 × 10⁻¹⁶ Ω m² along b, 19.7 along a and 34.2 along c, with a harmonic mean of 21.5."]}, "run_times": {"this_property": ["r²SCAN single point with band energies, 10 runs (12 atoms, 160 k-points): from 17 s (bands at 50 k-points) to 72 s (bands at 1,118 k-points) on 16 vCPUs, summing to 6.2 min.", "BoltzTraP2, band interpolation and Boltzmann transport, 5 runs (12 atoms): from 3 s (5 bands, 50 irreducible k-points) to 32 s (6 bands, 2,236 irreducible k-points) on 4 vCPUs (AMD EPYC), summing to 52 s.", "Together these used 1.7 vCPU-hours."]}}